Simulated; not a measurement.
{"series": "Ordered monolayers: R = 1H,1H,2H,2H-perfluorodecyl; bare Ni(111); 3.21 molecules per nm²", "what_changes": "the head", "about": "These values are gathered from the members' own records, and the series may have further members that aren't given here. A pair of members is compared in the methods that have both. The methods disagree on it if two put it in opposite orders, each by more than any stated margin, and it's otherwise too close to tell if one is within that margin. Signs are counted likewise. A percentage is null where the mean size is within the margin. Agreement between methods doesn't show that they're right.", "quantities": [{"quantity": "the energy of the equation, per molecule, in eV", "methods_and_checks": ["Plane-wave PAW DFT in VASP 6.6.1, at 0 K with no vibrations. rev-vdW-DF2 relaxed the structures, and r²SCAN+rVV10, optB88-vdW and BEEF-vdW are single points on those. These calculations missed our marks against measured monolayers, as their changes of work function are off by 69 to 87%, mostly too negative, and their energies are unchecked. A second, harder search of 55 random layers found a packing over 0.1 eV lower for 3 of them, by up to 0.3 eV (16%). It moved their changes of work function, which depend strongly on the packing, by about 0.14 eV (12%) on average, and by up to 1.6 eV."], "members": [{"member": "R–COOH → RCOO* + ½ H₂", "rev-vdW-DF2": -1.48, "r²SCAN+rVV10": -1.97, "optB88-vdW": -2.08, "BEEF-vdW": -1.45}, {"member": "R–C≡CH → RCC* + ½ H₂", "rev-vdW-DF2": -2.61, "r²SCAN+rVV10": -2.99, "optB88-vdW": -2.97, "BEEF-vdW": -1.99}, {"member": "R–NH₂ → RNH₂*", "rev-vdW-DF2": -1.66, "r²SCAN+rVV10": -2.02, "optB88-vdW": -2.22, "BEEF-vdW": -1.38}, {"member": "R–OH → RO* + ½ H₂", "rev-vdW-DF2": -1.21, "r²SCAN+rVV10": -1.83, "optB88-vdW": -1.8, "BEEF-vdW": -0.97}, {"member": "R–PO(OH)₂ → RPO₃* + H₂", "rev-vdW-DF2": -1.49, "r²SCAN+rVV10": -2.24, "optB88-vdW": -2.1, "BEEF-vdW": -1.27}, {"member": "R–PO(OH)₂ → RPO₃H* + ½ H₂", "rev-vdW-DF2": -2.08, "r²SCAN+rVV10": -2.69, "optB88-vdW": -2.74, "BEEF-vdW": -1.87}, {"member": "R–SH → RS* + ½ H₂", "rev-vdW-DF2": -2.42, "r²SCAN+rVV10": -2.77, "optB88-vdW": -2.91, "BEEF-vdW": -2.12}, {"member": "R–SO₃H → RSO₃* + ½ H₂", "rev-vdW-DF2": -1.75, "r²SCAN+rVV10": -2.38, "optB88-vdW": -2.41, "BEEF-vdW": -1.69}], "agreement": {"margin": 0.1, "all methods": {"on_each_member's_sign": {"agree": 8, "disagree": 0}, "on_each_pair's_order": {"agree": 22, "disagree": 3, "too_close_to_tell": 3}}, "r²SCAN+rVV10 against rev-vdW-DF2": {"on_each_member's_sign": {"agree": 8, "disagree": 0}, "on_each_pair's_order": {"agree": 23, "disagree": 1, "too_close_to_tell": 4}, "mean_difference": -0.524, "mean_absolute_difference_as_percent_of_the_mean_size": 28.5, "mean_absolute_difference_in_changes_between_members_as_percent_of_their_mean_size": 30.5}, "optB88-vdW against rev-vdW-DF2": {"on_each_member's_sign": {"agree": 8, "disagree": 0}, "on_each_pair's_order": {"agree": 25, "disagree": 0, "too_close_to_tell": 3}, "mean_difference": -0.566, "mean_absolute_difference_as_percent_of_the_mean_size": 30.8, "mean_absolute_difference_in_changes_between_members_as_percent_of_their_mean_size": 19.0}, "BEEF-vdW against rev-vdW-DF2": {"on_each_member's_sign": {"agree": 8, "disagree": 0}, "on_each_pair's_order": {"agree": 24, "disagree": 1, "too_close_to_tell": 3}, "mean_difference": 0.245, "mean_absolute_difference_as_percent_of_the_mean_size": 13.3, "mean_absolute_difference_in_changes_between_members_as_percent_of_their_mean_size": 34.0}}}, {"quantity": "the change of work function, in eV", "methods_and_checks": ["Plane-wave PAW DFT in VASP 6.6.1, at 0 K with no vibrations. rev-vdW-DF2 relaxed the structures, and r²SCAN+rVV10, optB88-vdW and BEEF-vdW are single points on those. These calculations missed our marks against measured monolayers, as their changes of work function are off by 69 to 87%, mostly too negative, and their energies are unchecked. A second, harder search of 55 random layers found a packing over 0.1 eV lower for 3 of them, by up to 0.3 eV (16%). It moved their changes of work function, which depend strongly on the packing, by about 0.14 eV (12%) on average, and by up to 1.6 eV."], "members": [{"member": "R–COOH → RCOO* + ½ H₂", "rev-vdW-DF2": 0.53, "r²SCAN+rVV10": 0.63, "optB88-vdW": 0.6, "BEEF-vdW": 0.72}, {"member": "R–C≡CH → RCC* + ½ H₂", "rev-vdW-DF2": -0.1, "r²SCAN+rVV10": 0.11, "optB88-vdW": -0.06, "BEEF-vdW": 0.06}, {"member": "R–NH₂ → RNH₂*", "rev-vdW-DF2": -1.42, "r²SCAN+rVV10": -1.32, "optB88-vdW": -1.4, "BEEF-vdW": -1.32}, {"member": "R–OH → RO* + ½ H₂", "rev-vdW-DF2": -0.54, "r²SCAN+rVV10": -0.19, "optB88-vdW": -0.49, "BEEF-vdW": -0.39}, {"member": "R–PO(OH)₂ → RPO₃* + H₂", "rev-vdW-DF2": 0.8, "r²SCAN+rVV10": 1.04, "optB88-vdW": 0.87, "BEEF-vdW": 1.04}, {"member": "R–PO(OH)₂ → RPO₃H* + ½ H₂", "rev-vdW-DF2": 0.18, "r²SCAN+rVV10": 0.26, "optB88-vdW": 0.24, "BEEF-vdW": 0.37}, {"member": "R–SH → RS* + ½ H₂", "rev-vdW-DF2": -0.05, "r²SCAN+rVV10": 0.06, "optB88-vdW": -0.01, "BEEF-vdW": 0.12}, {"member": "R–SO₃H → RSO₃* + ½ H₂", "rev-vdW-DF2": 0.75, "r²SCAN+rVV10": 0.82, "optB88-vdW": 0.81, "BEEF-vdW": 0.94}], "agreement": {"margin": 0.3, "all methods": {"on_each_member's_sign": {"agree": 4, "disagree": 0, "too_close_to_tell": 4}, "on_each_pair's_order": {"agree": 20, "disagree": 0, "too_close_to_tell": 8}}, "r²SCAN+rVV10 against rev-vdW-DF2": {"on_each_member's_sign": {"agree": 4, "disagree": 0, "too_close_to_tell": 4}, "on_each_pair's_order": {"agree": 20, "disagree": 0, "too_close_to_tell": 8}, "mean_difference": 0.157, "mean_absolute_difference_as_percent_of_the_mean_size": 28.8, "mean_absolute_difference_in_changes_between_members_as_percent_of_their_mean_size": 12.9}, "optB88-vdW against rev-vdW-DF2": {"on_each_member's_sign": {"agree": 5, "disagree": 0, "too_close_to_tell": 3}, "on_each_pair's_order": {"agree": 22, "disagree": 0, "too_close_to_tell": 6}, "mean_difference": 0.0513, "mean_absolute_difference_as_percent_of_the_mean_size": 9.4, "mean_absolute_difference_in_changes_between_members_as_percent_of_their_mean_size": 2.4}, "BEEF-vdW against rev-vdW-DF2": {"on_each_member's_sign": {"agree": 5, "disagree": 0, "too_close_to_tell": 3}, "on_each_pair's_order": {"agree": 22, "disagree": 0, "too_close_to_tell": 6}, "mean_difference": 0.174, "mean_absolute_difference_as_percent_of_the_mean_size": 31.8, "mean_absolute_difference_in_changes_between_members_as_percent_of_their_mean_size": 5.4}}}]}